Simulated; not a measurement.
{"formula": "La2CuAs3O", "space_group": "Pnma", "property": "orbital make-up of the electronic states", "method": {"name": "r²SCAN, with Löwdin's projections of the states", "program": "our DFT code", "known_error": "In our tests on 61 crystals, our DFT code and VASP agreed within 0.05 eV on a centre and 1 point on a share nine times in ten, but another choice of orbitals often changes a share by 10 to 60% of itself, and typically moves a centre by 0.1 eV, or by 0.3 for an early metal's d and 0.7 for a metal's p."}, "notes": ["Our DFT code projects the states on free atoms' orbitals, made orthogonal by Löwdin's method, and our own script averages over energy, so counts and shares are approximate.", "A shell's centre is the mean energy of the middle 80% of its filled states, over all its element's atoms, and its marks are the means around their 10% and 90% points. Its count includes its share of the bonds, so a formally empty shell has one too.", "What a shell has below the lowest energy that is counted, as in the 2s bands of N, O and F, is left out, so its count can be short.", "Energies are from the Fermi level, and states are counted down to −12 eV, or −17 for As 4s. A shell may have gaps between its marks, so its centre is a mean and needn't be a level. Weight in a distant band can pull a mark far out, and the centre too.", "Densities of states are of both spins, and are converged to about 5%, except beside narrow peaks and in dips. Those at the Fermi level are averaged over about 0.1 eV, so beside a steep edge they take in its tail.", "The rest of the states lies in shells that aren't named, such as most elements' outer s, or in no orbital, as between the atoms. Most metals' empty p shells aren't projected on, so their neighbours' counts and shares take in part of that weight.", "The d shell of La is wide enough to take in part of the neighbours' states, so its weight in the filled states and at the Fermi level can be too high.", "The f shell of La is empty in the free atom, so its count is mixed in from other states, and its weight in the filled states and at the Fermi level depends much on the projection."], "values": {"filled_shells": {"La 5d": {"electrons_per_atom": 1.7, "centre_eV": -3.33, "lower_mark_eV": -7.6, "upper_mark_eV": -0.9}, "La 4f": {"electrons_per_atom": 0.2, "centre_eV": -2.7, "lower_mark_eV": -5.1, "upper_mark_eV": -0.5}, "Cu 3d": {"electrons_per_atom": 9.7, "centre_eV": -2.89, "lower_mark_eV": -4.0, "upper_mark_eV": -1.5}, "As 4s": {"electrons_per_atom": 1.6, "centre_eV": -10.83, "lower_mark_eV": -12.8, "upper_mark_eV": -6.4}, "As 4p": {"electrons_per_atom": 3.5, "centre_eV": -2.96, "lower_mark_eV": -5.3, "upper_mark_eV": -1.0}, "O 2p": {"electrons_per_atom": 4.7, "centre_eV": -4.41, "lower_mark_eV": -5.1, "upper_mark_eV": -3.4}}, "states_at_the_fermi_level_per_eV_per_atom": 0.1, "mean_states_per_eV_per_atom_in_ranges_from_the_fermi_level": {"−1.5 to 0 eV": 0.41, "−0.3 to 0 eV": 0.11, "0 to 0.3 eV": 0.1, "0 to 1.5 eV": 0.22}, "shares_at_the_fermi_level_percent": {"As 4p": 57, "La 5d": 14, "Cu 3d": 12, "La 4f": 7, "As 4s": 6, "the rest": 3}, "states_at_the_fermi_level_per_eV_per_atom_of_its_element": {"La 5d": 0.052, "La 4f": 0.025, "Cu 3d": 0.085, "As 4s": 0.014, "As 4p": 0.14, "O 2p": 0.003}}, "structure": {"cell": {"a": 35.881, "b": 4.042, "c": 4.114}, "sites": [["La", "4c", 0.0343, 0.25, 0.2492], ["La", "4c", 0.3231, 0.25, 0.174], ["Cu", "4c", 0.25, 0.25, 0.6723], ["As", "4c", 0.106, 0.25, 0.7556], ["As", "4c", 0.2093, 0.25, 0.1722], ["As", "4c", 0.3917, 0.25, 0.6422], ["O", "4c", 0.0002, 0.25, 0.7494]], "relaxed_in": "r²SCAN", "starting_structure": "a guess, made by putting other elements into another crystal's structure, and relaxing or resizing it with learned potentials"}, "ground_state": {"method": "r²SCAN", "program": "our DFT code", "energy_above_hull_meV_per_atom": 0, "magnetic_order": "none"}, "notes_on_the_results": {"notes": ["Within 1.5 eV of the Fermi level the density of states, per eV and atom and averaged over about 0.1 eV, is highest (0.64) at −1.25 eV. Within 1.5 eV of the Fermi level it is lowest (0.089) at +0.35 eV."]}, "run_times": {"this_property": ["Our DFT code, r²SCAN single point with density of states (28 atoms, 243 k-points, 768-point k-mesh for the density of states): 5.4 min on 16 vCPUs (Intel Xeon)."]}}